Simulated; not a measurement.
{"formula": "BaPdO3", "space_group": "P6_3cm", "property": "lattice thermal conductivity", "of": {"temperature_K": 600}, "method": {"name": "the phonons' Boltzmann equation with three-phonon, four-phonon and isotope scattering, and wave-like tunnelling between branches, on forces from r²SCAN", "program": "The DFT code, phono3py 4.13 and FourPhonon 1.3, with our own scripts for the force constants", "known_error": "In our test of r²SCAN near 300 K on 44 crystals that are bonded in three dimensions, it lay typically 13% above single crystals' measured values and 50% above polycrystals', and one in ten was off by a factor of 2."}, "notes": ["The crystal is taken as perfectly ordered, and any mixing of its elements on one kind of site, as in a solid solution, would usually lower the conductivity, and greatly if their masses differ widely.", "The conductivity is a mean over directions, for the perfect lattice as it is at 0 K, whether or not that survives to this temperature.", "The force constants were fitted to the forces in 48 randomly displaced supercells, with Born charges found by perturbation theory with r²SCAN.", "The strongest bonds set the cubic forces' share, which says little of a loosely held atom.", "The carriers' medians are weighted by the heat that each mode carries, and that of the free path needn't be the product of the other two. These medians follow whichever modes still carry the heat, so more scattering can raise them.", "The carriers' speed along a direction is only its part that way, and the figures that name no direction are of the mean.", "Branches are counted from the lowest at each wavevector.", "The phonons' mesh has 175 wavevectors, and a listed mode's share of the heat is that of all its equivalent wavevectors together. The modes nearest Γ also stand for the longer waves that the mesh misses, so their shares, and those of the lowest frequencies, depend on the mesh.", "Tunnelling between branches is in the conductivity, and is left out of the shares of the heat and of the medians.", "An element's sites are numbered in the order in which the structure lists them.", "Wavevectors q are in the reciprocal axes of the conventional cell.", "The remaining notes are on the crystal's structure and ground state.", "In our tests on compounds of Rh, Ir, Pd, Pt or Au with oxygen or a halogen, the gap in r²SCAN was typically 30 to 50% narrower than HSE06's, which may itself be too wide."], "values": {"conductivity_W_per_m_K": 5.3, "conductivity_by_axis_W_per_m_K": {"a": 1.3, "b": 1.3, "c": 13}, "isotopically_pure_conductivity_W_per_m_K": 5.7, "conductivity_in_100_nm_grains_W_per_m_K": 4.7, "conductivity_by_axis_within_one_100_nm_grain_W_per_m_K": {"a": 1.1, "b": 1.1, "c": 12}, "frequency_below_which_heat_is_carried_in_100_nm_grains_cm-1": {"50%": 204, "90%": 370}, "percent_of_heat_by_the_lowest_three_branches_in_100_nm_grains": 11, "lattice_thermal_diffusivity_mm2_per_s": 2.0, "isochoric_heat_capacity_MJ_per_m3_K": 2.58, "heat_carriers": {"median_free_path_nm": 10, "median_speed_km_per_s": 4.6, "median_lifetime_ps": 2.1, "percent_of_heat_capacity_that_carries_half_the_heat": 3.3}, "heat_carriers_along_the_best_direction": {"median_speed_km_per_s": 5.3, "median_lifetime_ps": 1.9, "percent_of_heat_capacity_that_carries_half_the_heat": 2.8}, "heat_carriers_along_the_worst_direction": {"median_speed_km_per_s": 1.7, "median_lifetime_ps": 6.7, "percent_of_heat_capacity_that_carries_half_the_heat": 0.24}, "frequency_below_which_heat_is_carried_cm-1": {"50%": 202, "90%": 341}, "percent_of_heat_by_frequency_cm-1": {"0 to 50": 11, "50 to 100": 12, "100 to 150": 6, "150 to 200": 20, "200 to 250": 13, "250 to 300": 19, "300 to 350": 9, "350 to 400": 5, "over 400": 5}, "percent_of_heat_by_branch": {"1": 4, "2": 5, "3": 4, "4": 0, "5": 0, "6": 0, "7 to 90": 86}, "modes_that_carry_the_most_heat": [{"branch": 3, "at": "q = (1/5, 0, 0)", "equivalent_wavevectors": 6, "frequency_cm-1": 33, "speed_km_per_s": 4.0, "lifetime_ps": 11, "percent_of_heat": 2.0}, {"branch": 40, "at": "q = (2/5, 1/5, 3/7)", "equivalent_wavevectors": 12, "frequency_cm-1": 274, "speed_km_per_s": 6.4, "lifetime_ps": 2.9, "percent_of_heat": 1.7}, {"branch": 2, "at": "q = (1/5, 0, 0)", "equivalent_wavevectors": 6, "frequency_cm-1": 19, "speed_km_per_s": 2.4, "lifetime_ps": 28, "percent_of_heat": 1.7}, {"branch": 42, "at": "q = (1/5, 1/5, 3/7)", "equivalent_wavevectors": 12, "frequency_cm-1": 278, "speed_km_per_s": 6.3, "lifetime_ps": 2.8, "percent_of_heat": 1.6}, {"branch": 41, "at": "q = (1/5, 1/5, 3/7)", "equivalent_wavevectors": 12, "frequency_cm-1": 275, "speed_km_per_s": 6.4, "lifetime_ps": 2.7, "percent_of_heat": 1.6}, {"branch": 42, "at": "q = (2/5, 1/5, 3/7)", "equivalent_wavevectors": 12, "frequency_cm-1": 277, "speed_km_per_s": 6.3, "lifetime_ps": 2.7, "percent_of_heat": 1.5}, {"branch": 42, "at": "q = (1/5, 0, 3/7)", "equivalent_wavevectors": 12, "frequency_cm-1": 280, "speed_km_per_s": 6.3, "lifetime_ps": 2.7, "percent_of_heat": 1.5}, {"branch": 41, "at": "q = (2/5, 1/5, 3/7)", "equivalent_wavevectors": 12, "frequency_cm-1": 275, "speed_km_per_s": 6.4, "lifetime_ps": 2.5, "percent_of_heat": 1.4}], "heat_capacity_weighted_anharmonic_linewidth_percent_of_frequency": 3.1, "cubic_forces_at_classical_thermal_displacements_percent_of_harmonic": 21, "four_phonon_percent_of_heat_carrying_phonons_scattering": 10, "tunnelling_percent_of_conductivity": 8}, "structure": {"cell": {"a": 9.858, "c": 5.367}, "sites": [["Ba", "6c", 0.3343, 0, 0], ["Pd", "2a", 0, 0, 0.1353], ["Pd", "4b", "1/3", "2/3", 0.3542], ["O", "6c", 0.1528, 0, 0.3833], ["O", "12d", 0.1809, 0.5138, 0.6063]], "relaxed_in": "r²SCAN", "starting_structure": "a guess, made by putting other elements into another crystal's structure, and relaxing or resizing it with learned potentials"}, "ground_state": {"method": "r²SCAN", "program": "dft", "energy_above_hull_meV_per_atom": 0, "magnetic_order": "none"}, "notes_on_the_results": {"notes": ["The conductivity would be 12% higher without four-phonon scattering, and 1% lower in the relaxation-time approximation.", "Our own correction for the longest sound waves, which phono3py's mesh samples poorly, gives 3% of the conductivity.", "The grains' walls are taken to scatter every phonon. The conductivity in grains includes 0.40 W/(m K) of tunnelling, which was calculated again with the walls' scattering added to the modes' widths. The values by axis within one grain include tunnelling.", "Tunnelling isn't calculated again for the mean values without four-phonon scattering and with one isotope of each element, but is held at 0.40 W/(m K).", "By the fitted force constants, the lowest optical mode at Γ is 45 cm⁻¹, moving the atoms mostly along c, with 69% of its kinetic energy on Pd (69% on Pd2) and 29% on O (29% on O2); and the lowest mode of the waves that double the cell, at M, is 37 cm⁻¹, moving the atoms mostly along c, with 44% of its kinetic energy on Pd (38% on Pd2), 38% on Ba and 19% on O (16% on O2). Under 40 cm⁻¹ the fit can be off by tens of cm⁻¹, and can hide a weak instability. A mode can be low because its atoms are heavy, so these shares needn't show which atom is held most loosely.", "A separate calculation of its harmonic spectrum, by frozen waves, found no imaginary mode at its own wavevectors."]}, "run_times": {"this_property": ["Drawing of randomly displaced supercells: 2 s on 4 vCPUs (AMD EPYC).", "r²SCAN single point, 52 runs: from 12 s (90 atoms, 3 k-points) to 76 s (150 atoms, 9 k-points) on 16 vCPUs (AMD EPYC), summing to 30 min.", "r²SCAN DFPT permittivity and Born charges with their ground state (30 atoms, 45 k-points, further k-points of its own for the field's response): 36 s on 16 vCPUs (AMD EPYC).", "phono3py and FourPhonon, phonon Boltzmann transport with three-phonon scattering and randomly sampled four-phonon processes, after a fit of force constants to given forces (30 atoms, 175 three-phonon q-points): 3.5 min on 16 vCPUs (AMD EPYC).", "Together these used 9.0 vCPU-hours."]}}